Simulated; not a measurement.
{"formula": "Sr9As4S15", "space_group": "R3m", "property": "surface energy and band edges", "of": {"face": "(1 0 -1 0)", "terminations": ["S, with 2 S at 0.29 Å and 2 Sr at 0.68 Å beneath it as cut", "2 S, with As at 0.41 Å beneath it as cut"]}, "method": {"name": "r²SCAN+rVV10 on a slab", "program": "dft"}, "notes": ["The cut breaks 13.1 Sr–S (2.94 to 3.19 Å) and 0.7 As–S (2.27 Å) bonds per nm², for the two new faces together.", "The slab's two sides differ, so its energy and stress are their means, and any pair of numbers is in the order of the terminations.", "The slab is bare and stoichiometric. A learned potential (PET-OMat) chose its cut.", "The remaining notes are on the crystal's structure and ground state.", "The gap in r²SCAN+rVV10 is typically 20 to 30% too narrow, by our tests."], "caution": "Some of these results are doubtful; see the notes after them.", "structure": {"cell": {"a": 18.093, "c": 7.6}, "sites": [["Sr", "9b", 0.0844, 0.9156, 0], ["Sr", "18c", 0.1065, 0.4221, 0.1534], ["As", "3a", 0, 0, 0.5822], ["As", "9b", 0.1923, 0.8077, 0.7145], ["S", "9b", 0.146, 0.854, 0.3019], ["S", "9b", 0.2522, 0.7478, 0.891], ["S", "9b", 0.2694, 0.7306, 0.3888], ["S", "18c", 0.0264, 0.4197, 0.5011]], "relaxed_in": "r²SCAN+rVV10", "starting_structure": "a guess, made by putting other elements into another crystal's structure, and relaxing or resizing it with learned potentials", "slab": {"atoms": 84, "thickness_A": 15.7, "surface_cell": {"a": 7.6, "b": 18.09, "gamma": 90.0}}}, "values": {"mean_surface_energy_J_per_m2": null, "ionisation_energy_eV": null, "electron_affinity_eV": null}, "ground_state": {"method": "r²SCAN+rVV10", "program": "dft", "energy_above_hull_meV_per_atom": 0, "magnetic_order": "none"}, "notes_on_the_results": {"notes": ["As cut, the slab has an electric field inside, from a polar cut or from charge that passes between its sides, and it wasn't relaxed. Another termination of this face needn't have one. Such a field tilts a slab's levels, and makes its energy depend on its thickness. So its figures are unreliable, and none is given as a value."], "on_the_method": {"known_error": "None applies, since it gives no value."}}, "run_times": {"this_property": ["The learned potential PET-OMat, first guess at the structure, which DFT may not use (28 atoms): 13 s on 4 vCPUs (AMD EPYC).", "The learned potential PET-OMat, screening and relaxations of candidate slabs, 6 runs: from 90 s (at most 128 atoms, 1 face) to 6.3 min (at most 128 atoms, 12 faces) on 16 vCPUs (AMD EPYC), summing to 16 min.", "r²SCAN+rVV10 single point, 21 runs: from 26 s (28 atoms, 48 k-points) to 10 min (140 atoms, 24 k-points, cell with vacuum) on 16 vCPUs (AMD EPYC), summing to 54 min.", "r²SCAN+rVV10 single point, 5 runs (28 atoms): from 25 s (20 k-points) to 71 s (30 k-points) on 4 vCPUs, summing to 3.3 min.", "r²SCAN+rVV10 relaxation in a fixed cell, 2 runs (cell with vacuum): 67 s (56 atoms, 6 k-points, 10 steps) and 3.4 min (84 atoms, 9 k-points, 11 steps) on 16 vCPUs (AMD EPYC).", "r²SCAN+rVV10 single point with band energies (84 atoms, 12 k-points, bands at 17 k-points, cell with vacuum): 3.1 min on 16 vCPUs (AMD EPYC).", "r²SCAN+rVV10 single point with band energies (28 atoms, 3×3×3 k-mesh, bands at 1 k-point): 22 s on 4 vCPUs (AMD EPYC).", "HSE06 single point with band energies (28 atoms, 3×3×3 k-mesh, bands at 2 k-points): 51 s on 32 vCPUs (AMD EPYC).", "Together these used 22 vCPU-hours.", "These runs were for 8 cuts of its faces together."]}}